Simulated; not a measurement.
{"step": "HI* + O* → OH* + I*", "face": "TaSi₂(10-12)", "method": "r²SCAN+rVV10 single points in two plane-wave PAW programs, our DFT code and VASP 6.6.1 (at 600 eV, mostly on its GW or hard potentials, with real-space projectors and from a rough start in RPBE), on a saddle and the minima on its two sides, as rev-vdW-DF2 made them from a learned potential's path. They share the slab of 87 atoms, the k-mesh and the smearing. Both values are without spin, so that they can be compared. rev-vdW-DF2 found no moment at the saddle, though r²SCAN may have a lower, magnetic state. The minima needn't be the lowest states of the reactants and products, and a star marks what is adsorbed. This tests the programs, and says nothing of the functional's own error.", "bonded": {"before": "O to 1 Si and 2 Ta", "top": "O to 1 Si and 2 Ta", "after": "I to 1 Si; O to 1 Si and 2 Ta"}, "top_above_the_minimum_before_it_eV": {"our DFT code": 0.078, "VASP": 0.083, "difference": "0.005 eV, of values near zero"}, "top_above_the_minimum_after_it_eV": {"our DFT code": 0.45, "VASP": 0.441, "difference": "0.009 eV, 2.0% of their mean size"}, "run_times": ["r²SCAN+rVV10 single point on a slab in our DFT code, with a search for lower electronic states, 3 runs (90 atoms): 189 to 702 s each on 16 vCPUs (AMD EPYC, Intel Xeon)."]}